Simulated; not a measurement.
{"series": "Adsorption of the compounds MMe3 on bare rutile TiO₂(110)", "what_changes": "the central atom M", "about": "These values are gathered from the members' own records, and the series may have further members that aren't given here. A pair of members is compared in the methods that have both. The methods disagree on it if two put it in opposite orders, each by more than any stated margin, and it's otherwise too close to tell if one is within that margin. Signs are counted likewise. A percentage is null where the mean size is within the margin. Agreement between methods doesn't show that they're right.", "quantities": [{"quantity": "adsorption energy, in eV", "methods_and_checks": ["Plane-wave PAW DFT, with one adsorbate in a periodic slab's cell. A learned potential proposed the poses, r²SCAN+rVV10 relaxed the best, and the other functionals took its lowest structure, which they relaxed again on metals and left as it was elsewhere, so another form may be lower in them. Each value is for the lowest structure found in which the adsorbate stays whole, counted from the clean slab and the free adsorbate, and is negative for binding. A member that reacted in every start, or in effect in its lowest structure, is missing. Reactions weren't searched for and no barrier was calculated, so a member with no remark on a lower product may be only metastable too. Members can also differ in their cell, as each one's coverage shows, and unlike surfaces in their slab's thickness and in how fully they're ended."], "members": [{"member": "AlMe3", "note": "0.9 per nm²; C bonded to the surface's Ti at 2.17 Å, with 1 Al–C bond much stretched; counted from the monomer, though its vapour can be largely dimers; the search also met a lower product of a reaction, at -3.46 eV in r²SCAN+rVV10; its class is unchecked against measurements; its own record has a doubt", "r²SCAN+rVV10": -1.56, "rev-vdW-DF2": -1.26, "RPBE-D3": -1.27, "HSE06-D3": -1.73, "ωB97M-V": -1.67}, {"member": "GaMe3", "note": "0.9 per nm²; C bonded to the surface's Ti at 2.72 Å; the search also met a lower product of a reaction, at -1.44 eV in r²SCAN+rVV10; that product may have a partly filled band, so its energy may depend more than usual on the coverage; its class is unchecked against measurements; its own record has a doubt", "r²SCAN+rVV10": -0.89, "rev-vdW-DF2": -0.59, "RPBE-D3": -0.66, "HSE06-D3": -1.0, "ωB97M-V": -0.89}, {"member": "InMe3", "note": "0.9 per nm²; In partly bonded to the surface's O at 2.49 Å; the search also met a lower product of a reaction, at -1.52 eV in r²SCAN+rVV10; that product may have a partly filled band, so its energy may depend more than usual on the coverage; its class is unchecked against measurements; its own record has a doubt", "r²SCAN+rVV10": -1.05, "rev-vdW-DF2": -0.79, "RPBE-D3": -0.98, "HSE06-D3": -1.16, "ωB97M-V": -1.05}], "agreement": {"margin": 0.05, "all methods": {"on_each_member's_sign": {"agree": 3, "disagree": 0}, "on_each_pair's_order": {"agree": 3, "disagree": 0}}, "rev-vdW-DF2 against r²SCAN+rVV10": {"on_each_member's_sign": {"agree": 3, "disagree": 0}, "on_each_pair's_order": {"agree": 3, "disagree": 0}, "mean_difference": 0.287, "mean_absolute_difference_as_percent_of_the_mean_size": 24.6, "mean_absolute_difference_in_changes_between_members_as_percent_of_their_mean_size": 6.0}, "RPBE-D3 against r²SCAN+rVV10": {"on_each_member's_sign": {"agree": 3, "disagree": 0}, "on_each_pair's_order": {"agree": 3, "disagree": 0}, "mean_difference": 0.197, "mean_absolute_difference_as_percent_of_the_mean_size": 16.9, "mean_absolute_difference_in_changes_between_members_as_percent_of_their_mean_size": 32.8}, "HSE06-D3 against r²SCAN+rVV10": {"on_each_member's_sign": {"agree": 3, "disagree": 0}, "on_each_pair's_order": {"agree": 3, "disagree": 0}, "mean_difference": -0.13, "mean_absolute_difference_as_percent_of_the_mean_size": 11.1, "mean_absolute_difference_in_changes_between_members_as_percent_of_their_mean_size": 9.0}, "ωB97M-V against r²SCAN+rVV10": {"on_each_member's_sign": {"agree": 3, "disagree": 0}, "on_each_pair's_order": {"agree": 3, "disagree": 0}, "mean_difference": -0.0367, "mean_absolute_difference_as_percent_of_the_mean_size": 3.1, "mean_absolute_difference_in_changes_between_members_as_percent_of_their_mean_size": 16.4}}}]}